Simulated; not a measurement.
{"formula": "Sc3C2Br", "space_group": "P6_3/mmc", "property": "effective masses", "method": {"name": "r²SCAN without spin–orbit coupling or phonons, as the bare bands' conductivity masses, averaged over each edge's carriers at 300 K", "program": "The DFT code and BoltzTraP2 26.3.1", "known_error": "In our tests against HSE06 with spin–orbit coupling, r²SCAN's mean masses were 8% off for the electrons of 12 semiconductors and 13% off for the holes of nine, which were mostly too light."}, "notes": ["A carrier's mass is the harmonic mean over directions.", "The distance to the next band is the least at one k-point, among the states within 0.1 eV of the edge.", "Spin–orbit coupling splits a degenerate valence top, and can make the holes' density-of-states mass lighter.", "The remaining notes are on the crystal's structure and ground state.", "In an intermetallic compound, boride, carbide or silicide of a transition metal, the gap in r²SCAN can be too wide as well as too narrow."], "values": {"electron_mass_mₑ": 0.59, "electron_masses_by_direction_mₑ": {"in the ab plane": 0.45, "along c": 1.7}, "electron_density_of_states_mass_mₑ": 1.6, "effective_density_of_conduction_states_at_300_K_per_cm3": 5.2e+19, "conduction_bottom_at": "M", "distance_to_the_next_conduction_band_eV": 0.0, "hole_mass_mₑ": 1.2, "hole_masses_by_direction_mₑ": {"in the ab plane": 1.1, "along c": 1.8}, "hole_density_of_states_mass_mₑ": 3.8, "effective_density_of_valence_states_at_300_K_per_cm3": 1.9e+20, "valence_top_at": "Γ", "distance_to_the_next_valence_band_eV": 0.0}, "structure": {"cell": {"a": 3.431, "c": 18.541}, "sites": [["Sc", "2a", 0, 0, 0], ["Sc", "4f", "1/3", "2/3", 0.1319], ["C", "4f", "1/3", "2/3", 0.578], ["Br", "2b", 0, 0, 0.25]], "relaxed_in": "r²SCAN", "starting_structure": "a guess, made by putting other elements into another crystal's structure, and relaxing or resizing it with learned potentials"}, "ground_state": {"method": "r²SCAN", "program": "dft", "energy_above_hull_meV_per_atom": 0, "magnetic_order": "none"}, "notes_on_the_results": {"notes": ["Two bands meet at the valence top, to within 5 meV."]}, "run_times": {"this_property": ["r²SCAN single point with band energies, 2 runs (12 atoms, 162 k-points): 13 s (bands at 15 k-points) and 24 s (bands at 38 k-points) on 4 vCPUs (Intel Xeon).", "r²SCAN single point with band energies, 4 runs (12 atoms, 162 k-points): from 9 s (bands at 103 k-points) to 30 s (bands at 320 k-points) on 16 vCPUs (Intel Xeon), summing to 64 s.", "BoltzTraP2, band interpolation and Boltzmann transport (12 atoms, 7 bands, 229 irreducible k-points): 24 s on 4 vCPUs (AMD EPYC).", "Together these used 21 vCPU-minutes."]}}